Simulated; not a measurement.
{"material": "Pbam Ru₅Si₃(010) on Fm-3m CaF₂(110)", "family": "metals on semiconductors and insulators", "design": {"substrate": "CaF2", "film": "Ru5Si3", "fit": 1}, "method": "One abrupt interface between two stoichiometric slabs in vacuum, at 0 K, with the film strained to the substrate. Indices are on the axes of each space group's standard setting. Each crystal was relaxed beforehand in r²SCAN+rVV10 in VASP. The learned potential PET-MAD ranked its faces and endings, and with D3 chose the arrangement, and but for magnetic metals and some other magnets set the film's thinning and inner displacements and each slab's far face, which DFT holds as they are. r²SCAN+rVV10 in our DFT code (PAW, 480 eV, dipole correction) relaxed up to 6 Å on each side of the interface, and the same atoms of each slab alone, for up to three pairs of endings. The values are those of the pair with the highest work of separation less the cost of its two cuts, which is the potential's less what the bare slabs gain in DFT. Band edges are those of the unstrained bulk crystals in HSE06, plus any spin–orbit shift from r²SCAN in VASP, lined up by the atoms' potentials in each slab's middle, and followed to the interface along any field there.", "check_against_measurements": {"summary": "The barriers were compared with published measurements on 249 pairs, whatever face was measured and with a pair's two barriers related by its measured gap, and were 0.45 eV off for electrons and 0.53 for holes (root mean square), with the largest misses on wide gaps. Their differences between two substrates under one metal beat predicting none, though for electrons only narrowly without the gaps of over 5 eV, but those between two metals on one substrate didn't: they were 0.44 eV off against 0.38, though 70% of those measured at 0.2 eV or more had the right sign. The works were compared with those of 62 pairs, mostly from liquid drops on ceramics or glass and then raised by 28% (the median by which the solid metals' calculated surface energies exceed their liquids' measured surface tensions), and were 0.76 J/m² too high on average, most of all on nitrides, SiC and diamond, and their differences were worse than predicting none (1.04 against 0.54 J/m²). The dipole is unchecked. Where two metals' barriers were calculated to differ by 0.65 eV or more, the measured difference was typically a third of that, so a ranking of metals is the calculation's, and may not hold in real contacts. The 25 electron barriers that were calculated at 0.6 eV or less, with 1.5 eV or more for holes, were 0.5 eV too low on average. About a fifth of the library was added after this comparison: most of its magnets, ordered alloys and semimetals, every crystal of over 24 atoms, and those with Pr, Nd or a noble gas. Eleven electron barriers with those metals, seven of them Cr's, were then 0.77 eV off, or 0.43 without Cr on BN, which was 2.2 eV too low. Three more were stopped unfinished.", "properties": {"electron barrier": {"bar": "missed, with an error in a change of substrate of 0.63 eV, against a bar of 0.40 and 1.31 for predicting no change", "least_change_taken_as_resolved": "0.65 eV"}, "hole barrier": {"bar": "missed, with an error in a change of substrate of 0.80 eV, against a bar of 0.40 and 1.71 for predicting no change", "least_change_taken_as_resolved": "0.8 eV"}}, "failed": {"a barrier's change between two metals on one substrate": "an error of 0.44 eV, against a bar of 0.40 and 0.38 for predicting no change", "work of separation": "an error in a change of 1.04 J/m², against a bar of 0.45 and 0.54 for predicting no change"}}, "known_limit": "Against measurements of liquid metals on crystals with a gap, this method's works of separation did worse than predicting no change. They are those of ideal, clean faces, and can be many times the measured ones, above all on diamond, SiC and nitrides. Our DFT code often warns that a k-mesh, which is shifted off Γ, lacks the crystal's symmetry. For 107 bulk crystals with that warning, the HSE06 gaps were within 0.1 eV of VASP's. Its effect on the slabs is untested.", "warnings": ["Nothing tests how far the two crystals would react in time, or whether this interface could be grown. Other faces, endings or oxygen contents can give very different values."], "substrate": {"formula": "CaF2", "space_group": "Fm-3m", "lattice_lengths_A": [5.427, 5.427, 5.427], "face": "(110)", "cells_in_the_ending": 1, "outer_planes_before_relaxing": "CaF₂, CaF₂ at 1.9 Å", "on_the_relaxed_bare_face": "each element's outermost atom lies at a depth of 0.0 Å for F and 0.2 Å for Ca", "hse06_gap_eV": 9.49, "r2scan_rvv10_gap_without_spin_orbit_coupling_eV": 7.94, "spin_orbit_coupling_included": false, "bare_ionisation_energy_eV": 8.78, "bare_electron_affinity_eV": -0.71}, "film": {"formula": "Ru5Si3", "space_group": "Pbam", "lattice_lengths_A": [5.232, 9.775, 4.016], "face": "(010)", "cells_in_the_ending": 1, "outer_planes_before_relaxing": "RuSi, RuSi at 1.2 Å, Ru at 2.2 Å, Ru at 2.7 Å", "on_the_relaxed_bare_face": "each element's outermost atom lies at a depth of 0.0 Å for Si and 0.1 Å for Ru", "note": "The lattice lengths are the unstrained crystal's, and the bare levels the strained film's.", "bare_work_function_eV": 4.54}, "fit": "1 cell of Ru₅Si₃(010) on 1 of CaF₂(110), with [001] along [1-10], in 20.8 Å² and 54 atoms; the film is strained by +3.7% and −4.5% in the plane and +1.0% along its normal", "values": {"electron_barrier_eV": 3.5, "hole_barrier_eV": 5.99, "work_of_separation_J_per_m2": 1.05, "shortest_distance_across_A": 2.24, "interface_dipole_eV": 1.74}, "standard_errors": {}, "definitions": {"electron_barrier_eV": "The substrate's conduction edge less the Fermi level.", "hole_barrier_eV": "The Fermi level less the substrate's valence edge.", "work_of_separation_J_per_m2": "The energy to part the interface into two relaxed slabs, with the film still strained.", "shortest_distance_across_A": "The shortest distance between an atom of the substrate and one of the film.", "interface_dipole_eV": "How far joining raises the film's levels against the substrate's, from where a common vacuum level puts them."}, "search": ["the learned potential PET-MAD, with D3's dispersion, relaxed 30 placings of 3 pairs of endings, and has a work of separation of 1.34 J/m² for this one", "CaF₂ ends, before relaxing and in one cell of its face, in CaF₂, CaF₂ at 1.9 Å", "Ru₅Si₃ ends, before relaxing and in one cell of its face, in RuSi, RuSi at 1.2 Å, Ru at 2.2 Å, Ru at 2.7 Å"], "other_endings": ["in the same DFT with Ru₅Si₃ ending in RuSi, Ru at 1.2 Å, Ru at 1.6 Å, RuSi at 2.6 Å, which ranks 0.21 J/m² behind: electron barrier 3.54 eV, hole barrier 5.96 eV, dipole +1.80 eV and work of separation 0.83 J/m², with a bare work function of 4.62 eV for Ru₅Si₃ and Ru–F nearest across (its joined cell's furthest atom, of F, moved 0.25 Å)", "in the same DFT with Ru₅Si₃ ending in RuSi, RuSi at 1.3 Å, RuSi at 2.5 Å, which ranks 0.50 J/m² behind: electron barrier 3.71 eV, hole barrier 5.78 eV, dipole +1.82 eV and work of separation 0.82 J/m², with a bare work function of 4.82 eV for Ru₅Si₃ and Ru–F nearest across (its joined cell's furthest atom, of Si, moved 0.47 Å)"], "bonding": "shortest distance across 2.24 Å (Ru–F, the film's atom first); contacts within 1.17 times their covalent radii and 0.7 Å of both atoms' shortest: Ru–F 4.8 per nm² at 2.24 Å, Ru–Ca 4.8 per nm² at 3.25 Å", "structure": {"cell_A": [[3.837, 0.0, 0.0], [0.0, 5.427, 0.0], [0.0, 0.0, 46.08]], "symbols": "Ca F F Ca F F Ca F F Ca F F Ca F F Ca F F Ca F F Ca F F Ca F F Ca F F Ru Si Ru Ru Si Ru Ru Si Ru Si Ru Ru Si Ru Ru Si Ru Si Ru Ru Si Ru Ru Si", "substrate_atoms": 30, "positions_from_the_learned_potential_A": [[1.92, 2.71, 6.78], [0.0, 4.0, 6.6], [0.0, 1.43, 6.6], [0.0, 5.43, 8.45], [1.92, 1.35, 8.56], [1.92, 4.08, 8.56], [1.92, 2.71, 10.48], [0.0, 4.07, 10.44], [0.0, 1.35, 10.44], [0.0, 0.0, 12.37], [1.92, 1.36, 12.37], [1.92, 4.07, 12.37], [1.92, 2.71, 14.29], [0.0, 4.07, 14.29], [0.0, 1.36, 14.29], [0.0, 0.0, 16.21], [1.92, 1.36, 16.21], [1.92, 4.07, 16.21], [1.92, 2.71, 18.13], [0.0, 4.07, 18.13], [0.0, 1.36, 18.13], [3.84, 0.0, 20.0], [1.92, 1.36, 20.09], [1.92, 4.07, 20.08], [1.92, 2.73, 21.96], [3.84, 4.09, 21.99], [3.84, 1.38, 22.01], [3.84, 0.02, 23.84], [1.92, 1.35, 23.99], [1.92, 4.12, 23.88], [0.01, 1.9, 39.48], [0.0, 4.42, 39.27], [1.93, 0.6, 38.6], [1.92, 3.33, 38.13], [0.0, 2.11, 37.17], [0.0, 5.03, 36.94], [1.92, 1.38, 35.92], [1.92, 4.1, 35.89], [0.0, 3.17, 34.85], [0.01, 0.75, 34.48], [1.93, 4.92, 33.67], [1.92, 2.2, 33.21], [0.0, 3.46, 32.4], [0.0, 0.45, 32.02], [1.92, 4.1, 30.98], [1.92, 1.35, 30.99], [0.0, 2.28, 29.97], [0.0, 4.65, 29.44], [1.92, 0.55, 28.77], [1.92, 3.28, 28.34], [0.0, 1.88, 27.56], [0.0, 4.95, 26.97], [1.92, 1.56, 26.2], [1.92, 4.01, 26.06]], "relaxed_positions_A": [[1.92, 2.71, 6.78], [0.0, 4.0, 6.6], [0.0, 1.43, 6.6], [0.0, 5.43, 8.45], [1.92, 1.35, 8.56], [1.92, 4.08, 8.56], [1.92, 2.71, 10.48], [0.0, 4.07, 10.44], [0.0, 1.35, 10.44], [0.0, 0.0, 12.37], [1.92, 1.36, 12.37], [1.92, 4.07, 12.37], [1.92, 2.71, 14.29], [0.0, 4.07, 14.29], [0.0, 1.36, 14.29], [0.0, 0.0, 16.21], [1.92, 1.36, 16.21], [1.92, 4.07, 16.21], [1.92, 2.71, 18.13], [0.0, 4.07, 18.13], [0.0, 1.36, 18.13], [3.84, -0.01, 20.03], [1.92, 1.35, 20.05], [1.92, 4.07, 20.03], [1.92, 2.71, 21.97], [3.84, 4.05, 21.9], [3.84, 1.35, 21.98], [3.84, -0.01, 23.81], [1.92, 1.39, 24.0], [1.92, 4.19, 23.7], [0.0, 1.95, 39.56], [0.0, 4.47, 39.34], [1.92, 0.65, 38.68], [1.92, 3.38, 38.2], [0.0, 2.16, 37.24], [0.0, 5.08, 37.02], [1.92, 1.43, 35.99], [1.92, 4.16, 35.96], [0.0, 3.22, 34.92], [0.0, 0.8, 34.55], [1.92, 4.97, 33.75], [1.92, 2.26, 33.28], [0.0, 3.51, 32.48], [0.0, 0.51, 32.1], [1.92, 4.13, 31.07], [1.92, 1.39, 31.06], [0.0, 2.32, 30.02], [0.0, 4.66, 29.52], [1.92, 0.57, 28.84], [1.92, 3.28, 28.38], [0.0, 1.87, 27.66], [0.0, 4.99, 27.04], [1.92, 1.56, 26.23], [1.92, 4.03, 26.15]], "largest_force_eV_per_A": 0.027}, "run_times": ["structure search with the learned potential PET-MAD and D3 (54 atoms): 157 s on 16 vCPUs (AMD EPYC).", "r²SCAN+rVV10 potentials and edges of a bulk crystal in our DFT code (3 atoms): 9 s on 16 vCPUs (Intel Xeon).", "HSE06 band edges of a bulk crystal in our DFT code (3 atoms): 5 s on 16 vCPUs (Intel Xeon).", "r²SCAN+rVV10 relaxation of a slab in our DFT code, 7 runs (24 to 54 atoms): 44 to 270 s each on 16 vCPUs (AMD EPYC).", "r²SCAN+rVV10 single point of a slab in our DFT code, 7 runs (24 to 54 atoms): 26 to 90 s each on 16 vCPUs (AMD EPYC)."]}